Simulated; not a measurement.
{"property": "nucleation of a metal on a surface: a small cluster, flat against heaped", "metal": "In", "atoms": 2, "substrate": "Ta(110)", "series": ["In clusters on Ta(110), by the number of atoms", "Clusters of 2 atoms on Ta(110), by the metal", "Clusters of 2 In atoms, by the substrate"], "slab": "The slab was cut from the bulk crystal, and its lowest 48 atoms are held. Its cell has 96 atoms.", "method": "Plane-wave PAW DFT, with a dipole correction, a 3×3 k-mesh and 0.15 eV of Gaussian smearing, from which the energies are extrapolated to none. r²SCAN+rVV10 (cutoff 450 eV) chose the structures. RPBE (420 eV) and PBEsol (420 eV) relaxed those again wherever they give a value, with no wider search. Each of these has its own lattice constant. In the DFT code each final energy had a search for lower electronic states with collinear spins, which doesn't try every magnetic order. There is no spin–orbit, zero-point or thermal term, and no vibrations were calculated. The free atom is in each method's lowest state, which needn't be the real atom's.", "search": "The learned potentials PET-MAD-S v1.6.0 and PET-OMat-S v1.0.0 (with D3) relaxed 200 random, grown and altered starts, and any that split or came within 4.3 Å of its periodic image was dropped. r²SCAN+rVV10 at 450 eV on a 2×2 k-mesh shifted off Γ began to relax 7 of their low structures, and went on with 5, of which 2 had the full settings. A potential also chose some of the relaxations' steps, but every structure here ends on DFT's own forces (at most 0.06 eV/Å, or 0.08 in the other relaxed methods).", "definitions": "A cluster is heaped if an atom sits on top of others, or stands over 1.2 Å above one and clearly further from the slab, so an upright one counts. Any other is called flat, and can be tilted, puckered or even three-dimensional. Either may be a saddle. One under which a bond of the slab has parted counts apart, as reacted. Reactions, alloying and defects weren't searched for. But for their difference, the energies are of the lower of flat and heaped, and a positive binding is a gain.", "known_errors": "This method missed our own marks against measurements. In r²SCAN+rVV10, dimers' binding on metals had a median error of 47% (0.09 eV; always guessing the measured median gives 34%), too strong in 6 of 14, with the right sign in 10 of 11 changes over 0.1 eV. Lone atoms' binding, nearly all on metals, had a median error of 26% (0.53 eV; always guessing the measured median gives 15%), too strong in 21 of 26, with the right sign in 48 of 62 changes over 0.1 eV. Whether the flat cluster of six is the lower gave the observed wetting in 50 of 59 pairs, and wrongly said 'wets' in 9 and 'does not wet' in 0, while guessing that metals alone are wetted gets 50. No nitride, silica or passivated face was among these. A search of twice the effort from another seed, on 25 random pairs of this sort, ended over 0.1 eV lower for 8 of 129 structures and as much higher for 1 (by at most 1.2 eV, or 11% of that one's binding against free atoms). It found 6 forms that the first hadn't, and missed 3. With a denser mesh (and a metal one layer thicker) or a wider sheet, the binding per atom of 12 clusters of four against free atoms moved by at most 0.09 eV (2%). Heaped less flat moved by at most 0.11 eV (10% of its mean size), but for one case whose new search missed the lowest heap, by 2.0 eV.", "energies_eV": {"binding per atom, against lone adatoms": {"r²SCAN+rVV10": 0.09, "RPBE": 0.06, "PBEsol": 0.12}, "binding of the last atom, against a lone adatom": {"r²SCAN+rVV10": 0.17, "RPBE": 0.12, "PBEsol": 0.24}, "binding per atom, against free atoms": {"r²SCAN+rVV10": 3.26, "RPBE": 2.47, "PBEsol": 3.21}}, "agreement_on_the_sign": {"binding per atom, against lone adatoms": "all 3 methods agree"}, "forms_not_found": {"heaped": "Of the heaped structures that r²SCAN+rVV10 followed, 1 became flat."}, "structures_in_r²SCAN+rVV10": {"surface_cell_ang": [[11.41, -8.07], [7.61, 10.76]], "flat": {"shape": "a line", "raised_atoms": 0, "distances_between_neighbours_ang": [2.99], "each_atom's_nearest_in_the_slab_ang": ["Ta 2.88, Ta 2.90, Ta 3.17", "Ta 2.88, Ta 2.90, Ta 3.18"], "heights_over_the_clean_slab's_highest_atom_but_H_ang": [2.32, 2.32], "largest_move_of_a_slab_atom_but_H_ang": 0.09, "bader_charge_e": -0.29, "atoms'_Hirshfeld_moments_muB": [0.0, 0.0], "moment_of_the_cell_muB": 0.0, "work_function_eV": 4.75, "binding_within_the_cluster_lifted_off_and_frozen_eV": 1.41, "binding_of_that_frozen_cluster_to_the_slab_eV": 5.1, "distance_to_its_periodic_image_ang": 11.7, "atoms_from_its_middle_ang": ["In -1.50 0.00 0.00", "In 1.50 0.00 0.00"], "nearest_slab_atoms_ang": ["Ta -2.45 -1.39 -2.33", "Ta 2.46 1.38 -2.33", "Ta 0.44 -1.41 -2.30", "Ta -0.43 1.41 -2.30", "Ta -3.31 1.32 -2.24", "Ta 3.32 -1.32 -2.24"]}}, "lone_adatom": {"binding_against_the_free_atom_eV": {"r²SCAN+rVV10": 3.17, "RPBE": 2.41, "PBEsol": 3.09}, "in_r²SCAN+rVV10": {"each_atom's_nearest_in_the_slab_ang": ["Ta 2.84, Ta 2.84, Ta 3.18, Ta 3.21"], "heights_over_the_clean_slab's_highest_atom_but_H_ang": [2.24], "largest_move_of_a_slab_atom_but_H_ang": 0.08, "bader_charge_e": -0.11, "atoms'_Hirshfeld_moments_muB": [0.0], "moment_of_the_cell_muB": 0.0, "work_function_eV": 4.79}}, "free_atom's_unpaired_electrons": {"r²SCAN+rVV10": 1.0, "RPBE": 1.0, "PBEsol": 1.0}, "clean_slab_in_r²SCAN+rVV10": {"work_function_eV": 4.99}, "run_times": ["search for a cluster's structures on the learned potential PET-MAD-S v1.6.0, 2 runs (97 to 98 atoms): 90 to 221 s each on 8 vCPUs (Intel Xeon).", "search for a cluster's structures on the learned potential PET-OMat-S v1.0.0, 2 runs (97 to 98 atoms): 54 to 179 s each on 8 vCPUs (AMD EPYC, Intel Xeon).", "relaxation of a cluster on the slab, with no result as it ran out of memory, 3 runs: 316 to 340 s each on 8 vCPUs (AMD EPYC).", "r²SCAN+rVV10 points of a first look at a cluster (first steps chosen on PET-MAD-S v1.6.0, corrected to them), in the DFT code (98 atoms): 323 s on 16 vCPUs (Intel Xeon 6975P-C).", "r²SCAN+rVV10 points of a first look at a cluster (first steps chosen on PET-OMat-S v1.0.0, corrected to them), in the DFT code, 7 runs (97 to 98 atoms): 390 to 803 s each on 8 vCPUs (AMD EPYC, AMD EPYC 9755, Intel Xeon).", "r²SCAN+rVV10 points of a first look at a cluster (first steps chosen on PET-MAD-S v1.6.0, corrected to them), in the DFT code, 2 runs (97 to 98 atoms): 357 to 812 s each on 8 vCPUs (AMD EPYC, AMD EPYC 9755).", "r²SCAN+rVV10 points of a first look at a cluster (first steps chosen on PET-OMat-S v1.0.0, corrected to them), in the DFT code (98 atoms): 380 s on 16 vCPUs (AMD EPYC 9755).", "r²SCAN+rVV10 points that relax a cluster (first steps chosen on PET-OMat-S v1.0.0, corrected to them), in the DFT code, 4 runs (97 to 98 atoms): 372 to 2,232 s each on 8 vCPUs (AMD EPYC, AMD EPYC 9755).", "r²SCAN+rVV10 points that relax a cluster, with the search for lower states (first steps chosen on PET-OMat-S v1.0.0, corrected to them), in the DFT code, 2 runs (97 to 98 atoms): 2,575 to 4,275 s each on 32 vCPUs (Intel Xeon).", "r²SCAN+rVV10 points that relax a cluster, with the search for lower states (first steps chosen on PET-MAD-S v1.6.0, corrected to them), in the DFT code, 2 runs (97 to 98 atoms): 4,123 to 5,531 s each on 32 vCPUs (AMD EPYC 9755, Intel Xeon).", "RPBE points that relax a cluster, with the search for lower states (first steps chosen on PET-OMat-S v1.0.0, corrected to them), in the DFT code (98 atoms): 2,107 s on 32 vCPUs (Intel Xeon).", "PBEsol points that relax a cluster, with the search for lower states (first steps chosen on PET-OMat-S v1.0.0, corrected to them), in the DFT code (98 atoms): 1,071 s on 32 vCPUs (AMD EPYC 9755).", "r²SCAN+rVV10 single points of a cluster lifted off its slab, with the search for lower states, in the DFT code (2 atoms): 233 s on 8 vCPUs (AMD EPYC 9755).", "r²SCAN+rVV10 relaxation of a bulk metal in the DFT code (1 atoms): 12 s on 8 vCPUs (AMD EPYC).", "r²SCAN+rVV10 relaxation of a clean slab (96 atoms): 1,043 s on 32 vCPUs (AMD EPYC).", "test of whether clusters break a slab's bonds, on the learned potential PET-MAD-S v1.6.0 (100 atoms): 77 s on 4 vCPUs (Intel Xeon).", "test of whether clusters break a slab's bonds, on the learned potential PET-OMat-S v1.0.0 (100 atoms): 51 s on 4 vCPUs (Intel Xeon).", "r²SCAN+rVV10 points that relax a cluster (first steps chosen on PET-OMat-S v1.0.0, corrected to them), in the DFT code (97 atoms): 630 s on 16 vCPUs (Intel Xeon).", "RPBE relaxation of a bulk metal in the DFT code (1 atoms): 9 s on 8 vCPUs (AMD EPYC).", "RPBE relaxation of a clean slab, 2 runs (96 atoms): 118 to 890 s each on 16 vCPUs (AMD EPYC).", "RPBE points that relax a cluster, with the search for lower states (first steps chosen on PET-MAD-S v1.6.0, corrected to them), in the DFT code (97 atoms): 611 s on 32 vCPUs (Intel Xeon).", "PBEsol relaxation of a bulk metal in the DFT code (1 atoms): 8 s on 8 vCPUs (AMD EPYC).", "PBEsol relaxation of a clean slab, 2 runs (96 atoms): 61 to 796 s each on 16 vCPUs (AMD EPYC).", "PBEsol points that relax a cluster, with the search for lower states (first steps chosen on PET-MAD-S v1.6.0, corrected to them), in the DFT code (97 atoms): 1,108 s on 32 vCPUs (AMD EPYC 9755).", "r²SCAN+rVV10 single point of a clean slab, with the search for lower states, in the DFT code (96 atoms): 1,718 s on 16 vCPUs (AMD EPYC).", "r²SCAN+rVV10 states of a free atom in the DFT code (1 atoms): 169 s on 8 vCPUs (AMD EPYC).", "RPBE single point of a clean slab, with the search for lower states, in the DFT code (96 atoms): 978 s on 16 vCPUs (AMD EPYC).", "RPBE states of a free atom in the DFT code (1 atoms): 86 s on 8 vCPUs (AMD EPYC).", "PBEsol single point of a clean slab, with the search for lower states, in the DFT code (96 atoms): 1,102 s on 16 vCPUs (AMD EPYC).", "PBEsol states of a free atom in the DFT code (1 atoms): 49 s on 8 vCPUs (AMD EPYC)."]}